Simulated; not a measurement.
{"formula": "RaGdSi4N7", "space_group": "P6_3mc", "property": "Bader charges", "method": {"name": "r²SCAN, with Bader's analysis of the density", "program": "our DFT code", "known_error": "In our tests on over 100 crystals, our DFT code's and VASP's mean charges of an element differed by 0.01 e in the median, and by about 0.3 e at most, in perchlorates, where our DFT code's match a calculation with all the electrons."}, "notes": ["Sites are numbered by element in the order of the structure's list, and are given only where an element's atoms differ by 0.05 e or more.", "A Bader charge is not an oxidation state: in a salt it's usually smaller, and in an alloy it also counts how the atoms share the space.", "Our own script averages the atoms' charges, and gives any maximum of the density on a bond between two like atoms of a non-metal or metalloid to those atoms.", "The values leave out spin–orbit coupling.", "The remaining notes are on the crystal's structure and ground state.", "Nearly all the compounds of Ra from which the hull is built are copies of like elements' compounds, so a missing competing phase is likelier than usual.", "The gap in r²SCAN is typically 20 to 30% too narrow, by our tests.", "r²SCAN can choose the wrong magnetic order, or give one to a crystal that really has none."], "caution": "The crystal's structure or ground state is in some doubt; see the notes after the results.", "values": {"mean_charges_e": {"Ra": 1.51, "Gd": 2.08, "Si": 3.12, "N": -2.29}, "charges_of_unlike_sites_e": {"Si1": 3.16, "Si2": 3.1}, "mean_basin_volumes_Å3": {"Ra": 24.2, "Gd": 14.2, "Si": 3.5, "N": 15.6}}, "structure": {"cell": {"a": 6.117, "c": 9.965}, "sites": [["Ra", "2b", "1/3", "2/3", 0], ["Gd", "2b", "1/3", "2/3", 0.3739], ["Si", "2a", 0, 0, 0.4539], ["Si", "6c", 0.1747, 0.8253, 0.6838], ["N", "2a", 0, 0, 0.2631], ["N", "6c", 0.1511, 0.8489, 0.5137], ["N", "6c", 0.4861, 0.5139, 0.735]], "relaxed_in": "r²SCAN", "starting_structure": "a guess, made by putting other elements into another crystal's structure, with its cell estimated from like compounds, by learned potentials and a fit to DFT's volumes"}, "ground_state": {"method": "r²SCAN", "program": "our DFT code", "energy_above_hull_meV_per_atom": 17, "magnetic_order": "ferromagnetic", "kind_of_order_is_decided_in_this_method": false}, "notes_on_the_results": {"notes": ["The remaining notes are on the crystal's structure and ground state.", "The magnetic order is undecided, since the lowest states are too close to rank with confidence.", "The gap depends on the order: in r²SCAN and on the same k-points, another state, with opposed spins and no net moment, has a gap that is 0.07 eV wider."]}, "run_times": {"this_property": ["Our DFT code, r²SCAN single point with Bader charges (26 atoms, 144 k-points, spin-polarised): 74 s on 16 vCPUs (Intel Xeon)."]}}